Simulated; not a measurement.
{"reaction": "Al(CH3)3 + SiH3OSiOSiH3 → Al(Si(CH3)(OSiH3)2)(CH3)2", "site": "SiH3OSiOSiH3 stands for a twofold Si, which is a silylene. The surface is silica.", "what": "Insertion. It breaks Al–C, and makes Al–Si and Si–C.", "about": "In area-selective deposition, unwanted growth often starts at a few sites or flaws of the surface that should stay bare. This is one first reaction at such a site, of a precursor, a fragment of one, an inhibitor, a co-reactant or a by-product. The second reactant is a small molecule that stands for one site of a surface, and its other groups only cap the bonds that would go on into the solid. It's free in the gas, so it lacks the solid's stiffness, crowding and neighbouring sites, and a cap that bends round and binds can set a value or a trend. Each molecule is taken as a monomer, though some dimerise, as many of Al's do. The entropies and rates are those of two free molecules, so they don't give a chance of sticking to a surface. The reaction was listed by rule, so the same pair may react faster in another way, and its molecules may never have been made. A complex may be held by a cap, and needn't be the lowest. Formulas show which atoms were joined at the start, and no multiple bonds.", "method": {"program": "PySCF 2.15.1, in Gaussian basis sets with density fitting. Elements beyond Kr have scalar-relativistic core potentials, and lighter ones no relativity.", "search": "The learned potential OrbMol-v2 searched each molecule's shapes, conformers and spins. It sought the path from random guesses with the bonds half made, and by drawing the free molecules together, and followed each saddle down on both sides. Isomers of one complex are taken to interconvert freely.", "structures": "The lowest few forms of each molecule and the lowest path's saddles were relaxed in ωB97X-D3(BJ), in def2-TZVP with def2-SVP on C and H. So were that path's intermediates, and the reactants' complex and the deepest one where the potential binds them by over 34 kJ/mol, in one whole spin. That functional also gave the harmonic vibrations (by finite differences), the dipoles, the Mayer bond orders and the Hirshfeld charges, whose free atoms are spherical, spin-restricted Hartree–Fock ones.", "energies": "Single points on those structures in def2-TZVPD, with no counterpoise correction. ωB97M-V is the main method, and each molecule has the spin that is lowest in it. Open shells are unrestricted, and so is a singlet saddle, pair's complex or molecule with a partly filled d shell, where ωB97X-D3(BJ) finds that lower. Those states were tested for stability only in that functional, from which the others start. The d⁰ molecules of Cr, Ru and Os were tested too, unless a doubt says otherwise, but are taken as open shells only where all four functionals prefer that by 8 kJ/mol or more, since exact exchange favours it. Other singlet molecules are restricted and untested. r²SCAN has no exact exchange, and usually puts barriers too low. Spin–orbit coupling is left out, but for the levels of free O, OH and halogen atoms, which are from separate first-order PBE0 runs in our DFT code.", "CCSD(T)": "On restricted Hartree–Fock orbitals with a frozen core, in def2-TZVPP, plus MP2's change on going to def2-QZVPP. It isn't extrapolated to a complete basis. Transition metals' outer s and p shells, and the d shells of Ga to Br and In to I, are correlated in these valence bases with no counterpoise correction, which overbinds their saddles and complexes (by up to 26 kJ/mol, or 39%, in a few tests in MP2).", "thermal_terms": "Ideal gases at 1 bar, of rigid rotors with unscaled harmonic vibrations, each in one conformer. The entropy of modes under about 100 cm⁻¹ is damped by Grimme's formula. All the methods share these terms.", "rates": "Transition-state theory from the free reactants over each saddle, with Eckart's tunnelling. That is in series with their meeting, as hard spheres 5 Å across, and with the products' parting, by detailed balance with such a meeting (or for a single product, with its falling apart at kT/h). They're forward rates, in the limit of high pressure, with any complex in a steady state. An error of 10 kJ/mol changes one eightfold at 300 °C. The shared entropies' error can be tenfold too, and isn't in the spread."}, "known_errors": ["Against measurements on small molecules, ωB97M-V missed three of our five marks. Its reaction enthalpies are off by 7 kJ/mol on average (8%) in 27 cases with no transition metal, which passed, and by 20 (24%) in 14 with one, which missed. Its 16 rates of abstraction are off threefold on average, which passed. Its 12 other rates are off twentyfold, and their changes between like cases by 106%, which missed. The worst are its only two of transition metals: Ti(NMe2)4 with NH3 is ten million times too slow, for no known reason, and Fe(CO)4 with H2, which changes spin, 20,000 times too fast. Its 20 activation energies are off by 7 kJ/mol (42%), which missed. In that order CCSD(T), which lacks that Ti case, is off by 6%, 16%, elevenfold, eightfold and 21%. Four more cases have no calculated rate. Nearly all the rates are of silanes and germanes, and none is of Mo, W, Ru, Rh or Ir, nor of an exchange between centres, a silylation, an addition to an oxo or a transfer of O.", "In 47 random cases with a rate, most of them small, a separate search from other random starts gave one over ten times higher in 1 (2%), by 300,000 times, and over ten times lower in 2.", "DFT refines only the potential's lowest saddle for a stage, unless that fails. ", "No site's model was checked against a measurement on a surface. So a small difference between two sites may be chance."], "molecules": {"Al(CH3)3": {"spin": "singlet", "reacting_bonds": ["Al–C 1.96 Å, order 1.05"], "dipole_D": 0.01, "symmetry_number": 6}, "SiH3OSiOSiH3": {"spin": "singlet", "dipole_D": 1.32, "symmetry_number": 2}, "Al(Si(CH3)(OSiH3)2)(CH3)2": {"spin": "singlet", "reacting_bonds": ["Al–Si 2.46 Å, order 0.85", "Si–C 1.86 Å, order 1.17"], "charges_e": ["Al +0.41", "Si +0.34"], "dipole_D": 0.99, "symmetry_number": 1}}, "the_parted_bond_in_the_product": "Al–C 3.80 Å, order 0.00", "reaction_enthalpy_at_298_K_kJ_mol": {"ωB97M-V": -120.6, "PW6B95-D3(BJ)": -136.2, "PBE0-D3(BJ)": -153.2, "r²SCAN-D4": -150.8, "CCSD(T)": -131.0, "range": "32.6 kJ/mol, 24% of their mean size", "signs": "agree"}, "of_which_zero_point_kJ_mol": 11.6, "reaction_entropy_at_298_K_J_mol_K": -180.9, "ωB97M-V_reaction_free_energy_at_1_bar_kJ_mol": {"100 °C": -52.9, "200 °C": -34.7, "300 °C": -16.7, "400 °C": 1.2}, "paths": [{"whole_spin": "singlet", "tries": 250, "path": "The lowest found. A lower one may exist.", "stages": [{"no_barrier": "On the potential the free reactants can fall together into the product with no barrier. ωB97X-D3(BJ) single points at 22 places on that approach, from +3 to -155 kJ/mol over those molecules in their lowest spins, show none over 4 kJ/mol, though one between two of them wouldn't show, and that functional and basis tend to bind more than ωB97M-V does."}], "lowest_complexes_found": [{"what": "the reactants' complex", "enthalpy_over_the_free_reactants_at_298_K_kJ_mol": {"ωB97M-V": -61.6, "PW6B95-D3(BJ)": -64.9, "PBE0-D3(BJ)": -68.7, "r²SCAN-D4": -68.9, "range": "7.3 kJ/mol, 11% of their mean size", "signs": "agree"}, "entropy_at_298_K_J_mol_K": -177.9, "parting": ["Al–C 2.06 Å, order 0.74"], "forming": ["Al–Si 2.82 Å, order 0.12", "Si–C 2.45 Å, order 0.40"], "other_bonds_between_the_two": ["Al–O 1.91 Å, order 0.52"], "charge_on_the_first_reactants_atoms_e": -0.05}]}], "rates": {"no_saddle": "The methods enter only by the reaction's free energy, so their agreement says nothing of the rate's error.", "°C": [100, 200, 300, 400], "log10_rate_constant_cm3_per_molecule_and_s": {"hard spheres": [-9.5, -9.4, -9.4, -9.4]}, "ωB97M-V_log10_chance_per_collision": [0.0, 0.0, 0.0, 0.0], "ωB97M-V_limited_at_300_°C_by": "the reactants' meeting, so this is only a ceiling, and the need to line up can make the real rate far lower"}, "doubts": ["Some of these results are doubtful; see the notes after them."], "notes_on_the_results": {"doubts": ["In the product the new group has bent back and binds the metal again (Al–H 2.10 Å, order 0.17), which lowers its enthalpy and entropy. A surface may not allow that, unless it's by a neighbouring group of the site itself."]}, "run_times": ["search over shapes, conformers and spins, with the learned potential OrbMol-v2, 3 runs (11 to 24 atoms): 26 to 230 s each on 4 vCPUs (AMD EPYC).", "ωB97X-D3(BJ) relaxations and vibrations, and single points in four functionals, in PySCF (13 atoms): 320 s on 4 vCPUs (AMD EPYC).", "ωB97X-D3(BJ) relaxations and vibrations, and single points in four functionals, in PySCF (11 atoms): 578 s on 8 vCPUs (AMD EPYC).", "ωB97X-D3(BJ) relaxations and vibrations, and single points in four functionals, in PySCF (24 atoms): 1,740 s on 16 vCPUs (AMD EPYC).", "search for a reaction's path, with the learned potential OrbMol-v2 (24 atoms): 3,350 s on 16 vCPUs (AMD EPYC).", "ωB97X-D3(BJ) single points along a path, in PySCF (24 atoms): 393 s on 16 vCPUs (AMD EPYC).", "ωB97X-D3(BJ) relaxation of a complex, its vibrations, and single points in four functionals, in PySCF (24 atoms): 2,054 s on 16 vCPUs (AMD EPYC).", "CCSD(T) in a triple-zeta basis, and MP2 in that and a quadruple-zeta one, in PySCF, 2 runs (11 to 13 atoms): 314 to 398 s each on 8 vCPUs (AMD EPYC, Intel Xeon).", "CCSD(T) in a triple-zeta basis, and MP2 in that and a quadruple-zeta one, in PySCF (24 atoms): 9,179 s on 32 vCPUs (AMD EPYC)."]}